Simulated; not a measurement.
{"film": "amorphous In–Ga–Zn oxide (In:Ga:Zn = 1:3:2)", "defect": "one added O", "series": "Added O atoms in amorphous In–Ga–Zn oxide (In:Ga:Zn = 1:3:2), from site to site", "method": "Plane-wave PAW DFT in our DFT code, at the one k-point (¼, ¼, ¼) and at the film's own fixed lattice. r²SCAN found the structures, with the middle of a smooth cutoff at 330 eV in the searches and then at 540 eV. HSE06, DD-PBE0 and HISS are single points at those structures, at 510 eV. DD-PBE0 has 1/ε∞ = 0.294 of exact exchange, by the film's calculated ε∞, and HISS is a double range-separated hybrid. An even number of electrons was relaxed without spin, and then tested for a lower magnetic state in r²SCAN, but in the hybrids only at a peroxide's saddles with a narrow gap. \"HSE06, relaxed\" is no single point, but has each structure converged again in HSE06. At each charge DFT relaxed starting structures about the site. Where a first round of those gave a form of the wanted sort, with an even number of electrons, a learned potential proposed more. The lowest form of that sort was taken, which needn't be the lowest in the cell. Where hops were searched, it then settled, step by step, into any lower minimum that it reaches with its charge kept, either over less than 0.2 eV or, if that minimum is no hop away, by a way no higher than its lowest hop. The film wasn't annealed about it. At −2 the added O is an oxide ion like the rest, and is taken to be the one that is left over when all O are matched to the perfect film's sites by the least movement. At 0 two O are bonded, as a peroxide. The first starts lay within about 3.5 Å of the chosen O, and were followed wherever they relaxed to. The charge −1, which has one hole within 4.2 Å of the added O, was searched from their forms. A single hole counts as trapped if two atoms have at least 0.45 of its spin in r²SCAN, by Hirshfeld's moments. r²SCAN tends to spread a hole, and to distort the film too little about it. It may find none where a hybrid would, and the hybrids' single points may bind one too weakly. That, or a missed form, would make the correlation energy U too low. So a hole was also relaxed in HSE06 directly, with the metals pushed back from one O near the defect, and the spin set there. It began from r²SCAN's lowest minimum, or from the form with no hole, and r²SCAN's starts may include its result. In \"HSE06, relaxed\", levels and comparisons between sites take the lower of the two forms, unless that hole went over 4.2 Å away. Where it's over 0.1 eV the lower, those comparisons leave out the other methods' values that involve this charge, as a film's means always do. They leave out those values in every method where HSE06's hole didn't stay at the defect, and r²SCAN's lies over 0.2 eV above one that spread or went elsewhere. A hop moves the defect by over 1.5 Å, or changes which anions are bonded to each other. It keeps its charge all the way, and in r²SCAN has a barrier back of at least 0.15 eV. Ways on which the charge leaves for a band weren't aimed at, and don't count. An oxide ion often moves by pushing on the next, so any O within 3 Å of it may make that move. But where the spare's own place moves no more than 1.5 Å, it's called a rearrangement, and isn't ranked among the ion's hops. A peroxide's paths were searched without spin, so a lower one on which its two holes part would be missed. A hop's barrier is r²SCAN's highest saddle over the start, with no zero-point energy or correction for images. Where it has several, those within 0.1 eV of that one were tested too, and some lower ones, as where its prefactor is large. So was every saddle at which a peroxide's bond is over 1.6 Å long, or shared with a third O, as the hybrids raise those. Its rate adds the waiting time over any of them that lengthens the wait by a quarter or more in some method. An untested one may still be the slowest. A rate is along that one way, and counts no time in any minimum but the start. A hop's end may fall further. A single hop may be undone, so these aren't the activation energies of diffusion. Climbing-image nudged elastic bands (NEBs) ran towards the likeliest neighbouring minima. A saddle was sought at each hump, and any that converged was relaxed down both sides, until saddles, or NEBs with no hump, joined the two ends, or a few rounds had run. The lowest hops found are given, with each sort of end in turn. Rates are from harmonic transition-state theory with quantum modes and no thermal expansion, times Skodje and Truhlar's tunnelling factor for a parabolic barrier. A prefactor is one saddle's rate divided by exp(−barrier/kT), so it includes the zero-point energy, which the barrier leaves out. Every method's rate has r²SCAN's prefactor, in which any other mode within 15 cm⁻¹ of zero counts as 15. The modes are the whole cell's, at the lower cutoff. Structures and charges are r²SCAN's. A way that was still unjoined after a few rounds of NEBs was dropped, unless those put it under every joined hop, in which case more were run. In, Ga and Zn count as bonded to O, F or N within 2.65, 2.35 and 2.5 Å, and to Cl within 0.35 more. Two anions are bonded within 2.1 Å, or 2.3 with Cl. A metal's count of O leaves out an added O₂. Its bond to O is broken or made if it passes that length by 0.15 Å on both sides.", "film's_making": "The film is modelled by 8 cubic, periodic and stoichiometric cells of 168 atoms, with no surface and no hydrogen of their own. A learned potential cooled each from a melt, at 10 K/ps from 1,900 to 700 K, at no pressure. r²SCAN relaxed the cells to zero pressure, though a cube keeps a shear stress of about 1 GPa, and aged them: it put a vacancy (neutral, and +2) or a proton at each O, or a hydride beside each metal atom, relaxed, undid that and relaxed again, and kept any form that was over 0.04 eV lower with no O–O or metal–metal bond. A wider search can still find lower ones. A sputtered or ALD film isn't made so, and its structure may differ.", "known_errors": "At 14 sites of seven such defects in two compositions, r²SCAN's search was repeated with about twice the starts and paths. Two, of F and Cl in an O's place, found lower starts and hadn't ended. Of the others' 14 lowest barriers, eight stayed within 0.05 eV, and six fell, by 3 to 23%, so a lower hop is often missed. Converged again in cells four times as large, in r²SCAN at the lower cutoff, 13 barriers moved by 0.06 eV (root mean square; 4% of their mean), and one of them by about 20%. Another, which moves 26 atoms, didn't converge there. At the same structures, 94 r²SCAN barriers, none of them O₂'s, differed in VASP by 0.05 eV (root mean square; 4% of their mean), and the oxide ion's by 9%. Against the RPA at the same structures, 131 barriers of F, Cl, N₂ and the oxide ion differed by 8% in r²SCAN, 4% in HSE06, 5% in DD-PBE0 and 14% in HISS (root mean squares, over their mean of 1.3 eV). But 31 of a peroxide were on average 5% under the RPA's in r²SCAN, and 28% over it in HSE06, 33% in DD-PBE0 and 55% in HISS. These defects' prefactors weren't tested, and nor was the harmonic approximation.", "lab_check": "We know of no measured barrier or rate that is surely this defect's, so these values are unchecked.", "cell": {"atoms": "In12 Ga36 Zn24 O96", "side_Å": 12.82, "film's_density_g/cm³": 5.48}, "site": "cell 1, site 116, an O that was chosen at random, apart from its cell's others", "charges": [{"charge": "−2", "start": {"it_is": "an oxide ion", "its_anions": [{"atom": "O", "its_metals_(and_how_many_O_each_has)": "Ga at 1.96 Å (5 O), Zn at 2.03 Å (4 O), Zn at 2.08 Å (5 O), In at 2.17 Å (5 O)", "Bader_charge_e": -1.32}]}, "other_charges'_lowest_forms,_with_electrons_at_the_conduction_edge": {"0": {"away_Å": 2.8, "over_this_start,_with_that_move_but_no_barrier_eV": {"r²SCAN": 2.32, "HSE06": 2.55, "DD-PBE0": 3.44, "HISS": 3.13, "HSE06, relaxed": 2.63}}, "−1": {"away_Å": 0.1, "over_this_start,_with_that_move_but_no_barrier_eV": {"r²SCAN": 1.29, "HSE06": 1.79, "DD-PBE0": 2.31, "HISS": 2.31, "HSE06, relaxed": 1.79}}}, "search": "22 relaxations at neighbouring places, 17 NEBs and 14 saddles, some of which may be the same", "hops": [{"hop": "the spare oxide ion moves on", "the_spare's_place_moves,_whichever_O_takes_it,_by_Å": 4.88, "saddles_on_the_way": 2, "film's_change": {"furthest_move": "O by 2.21 Å", "move_over_0.5_Å": "6 O and 2 Zn", "bonds_broken": "3 Ga–O and 3 Zn–O", "bonds_made": "1 In–O, 1 Ga–O and 5 Zn–O"}, "saddle": {"its_unstable_mode_moves_most": "O", "moving_O's_metals": "Zn at 1.97 Å (4 O), Zn at 1.98 Å (5 O), In at 2.17 Å (5 O)", "atoms_within_3.5_Å_of_the_moving_O_xyz": "O 0.00 0.00 0.00; Zn -0.12 0.55 -1.88; Zn -0.46 -0.31 1.90; In 0.38 -2.07 -0.52; O 0.36 -2.13 1.57; O 0.68 -1.21 -2.37; O 1.59 1.60 -1.72; Ga 2.74 0.64 -0.69; Ga -2.74 1.04 0.49; O -2.83 -0.14 -0.93; O 1.42 0.22 2.72; O -1.51 2.24 1.61; Zn 2.27 -1.28 1.77; O -2.66 -0.19 1.90; O 3.22 -1.01 -0.05", "imaginary_wavenumber_cm⁻¹": 79}, "end": {"it_is": "an oxide ion", "its_anions": [{"atom": "O", "its_metals_(and_how_many_O_each_has)": "Ga at 1.82 Å (4 O), Ga at 1.84 Å (5 O), Zn at 2.15 Å (5 O)", "Bader_charge_e": -1.31}]}, "end_over_the_start_eV": {"r²SCAN": 0.14, "HSE06": 0.03, "DD-PBE0": -0.02, "HISS": -0.14, "HSE06, relaxed": 0.03}, "barrier_eV": {"r²SCAN": 0.67, "HSE06": 0.62, "DD-PBE0": 0.6, "HISS": 0.53, "HSE06, relaxed": 0.61}, "barrier's_range_across_methods": {"eV": 0.15, "percent_of_their_mean": 24}, "zero-point_change_eV": 0.04, "rates": {"100 °C": {"prefactor_THz": 0.32, "log10_of_the_rate_per_second": {"r²SCAN": 2.4, "HSE06": 3.1, "DD-PBE0": 3.5, "HISS": 4.4, "HSE06, relaxed": 3.2}, "range_in_decades": 2.0}, "250 °C": {"prefactor_THz": 0.41, "log10_of_the_rate_per_second": {"r²SCAN": 5.1, "HSE06": 5.6, "DD-PBE0": 5.9, "HISS": 6.5, "HSE06, relaxed": 5.7}, "range_in_decades": 1.4}, "400 °C": {"prefactor_THz": 0.45, "log10_of_the_rate_per_second": {"r²SCAN": 6.6, "HSE06": 7.0, "DD-PBE0": 7.2, "HISS": 7.7, "HSE06, relaxed": 7.1}, "range_in_decades": 1.1}}}, {"hop": "the spare oxide ion moves on", "the_spare's_place_moves,_whichever_O_takes_it,_by_Å": 4.92, "saddles_on_the_way": 2, "film's_change": {"furthest_move": "O by 2.10 Å", "move_over_0.5_Å": "7 O, 2 Ga and 2 Zn", "bonds_broken": "1 In–O, 4 Ga–O and 4 Zn–O", "bonds_made": "4 Ga–O and 5 Zn–O"}, "saddle": {"its_unstable_mode_moves_most": "O", "moving_O's_metals": "Ga at 1.81 Å (4 O), Zn at 2.01 Å (5 O), Ga at 2.02 Å (5 O), Ga at 2.25 Å (5 O)", "atoms_within_3.5_Å_of_the_moving_O_xyz": "O 0.00 0.00 0.00; Ga 0.20 -0.48 1.73; Zn -0.81 -1.16 -1.42; Ga -0.84 1.67 -0.76; Ga 1.93 1.12 -0.31; O 0.63 2.35 0.28; O 2.28 -0.61 -1.01; O -1.97 0.46 -1.64; O -1.02 0.55 2.64; Zn 1.71 -2.45 -0.41; O 1.94 -0.49 2.38; O -0.12 -2.96 -0.94; O 0.06 2.01 -2.40; O -0.04 -2.30 2.16; O 0.32 -0.95 -3.18", "imaginary_wavenumber_cm⁻¹": 54}, "end": {"it_is": "an oxide ion", "its_anions": [{"atom": "O", "its_metals_(and_how_many_O_each_has)": "Ga at 1.92 Å (4 O), Ga at 1.96 Å (5 O), Zn at 1.97 Å (4 O), Zn at 2.16 Å (5 O)", "Bader_charge_e": -1.32}]}, "end_over_the_start_eV": {"r²SCAN": 0.99, "HSE06": 0.82, "DD-PBE0": 0.74, "HISS": 0.62, "HSE06, relaxed": 0.82}, "barrier_eV": {"r²SCAN": 1.3, "HSE06": 1.2, "DD-PBE0": 1.16, "HISS": 1.11, "HSE06, relaxed": 1.2}, "barrier's_range_across_methods": {"eV": 0.19, "percent_of_their_mean": 16}, "zero-point_change_eV": 0.08, "rates": {"100 °C": {"prefactor_THz": 0.026, "log10_of_the_rate_per_second": {"r²SCAN": -7.1, "HSE06": -5.7, "DD-PBE0": -5.2, "HISS": -4.6, "HSE06, relaxed": -5.7}, "range_in_decades": 2.5}, "250 °C": {"prefactor_THz": 0.036, "log10_of_the_rate_per_second": {"r²SCAN": -1.9, "HSE06": -1.0, "DD-PBE0": -0.6, "HISS": -0.1, "HSE06, relaxed": -1.0}, "range_in_decades": 1.8}, "400 °C": {"prefactor_THz": 0.042, "log10_of_the_rate_per_second": {"r²SCAN": 0.9, "HSE06": 1.7, "DD-PBE0": 2.0, "HISS": 2.3, "HSE06, relaxed": 1.7}, "range_in_decades": 1.4}}}], "barriers_of_the_other_hops_that_were_found,_in_r²SCAN_at_the_lower_cutoff_eV": [1.4, 1.47, 1.88, 2.16]}, {"charge": "0", "start": {"it_is": "a peroxide ion", "bonds": ["O–O at 1.488 Å"], "its_anions": [{"atom": "O", "its_metals_(and_how_many_O_each_has)": "Ga at 1.87 Å (4 O), Zn at 2.07 Å (4 O)", "Bader_charge_e": -0.74}, {"atom": "O", "its_metals_(and_how_many_O_each_has)": "In at 2.19 Å (5 O), In at 2.25 Å (7 O)", "Bader_charge_e": -0.66}]}, "other_charges'_lowest_forms,_with_electrons_at_the_conduction_edge": {"−1": {"away_Å": 2.9, "over_this_start,_with_that_move_but_no_barrier_eV": {"r²SCAN": -1.03, "HSE06": -0.76, "DD-PBE0": -1.13, "HISS": -0.81, "HSE06, relaxed": -0.84}}, "−2": {"away_Å": 2.8, "over_this_start,_with_that_move_but_no_barrier_eV": {"r²SCAN": -2.32, "HSE06": -2.55, "DD-PBE0": -3.44, "HISS": -3.13, "HSE06, relaxed": -2.63}}}, "search": "36 relaxations at neighbouring places, 15 NEBs and 24 saddles, some of which may be the same", "hops": [{"hop": "the O–O bond passes to another pair of O", "saddles_on_the_way": 1, "film's_change": {"furthest_move": "O by 1.82 Å", "move_over_0.5_Å": "3 O", "bonds_broken": "1 In–O", "bonds_made": "2 In–O"}, "saddle": {"its_unstable_mode_moves_most": "O", "bonds": ["O–O at 1.801 Å", "O–O at 1.976 Å"], "its_anions": [{"atom": "O", "its_metals_(and_how_many_O_each_has)": "Ga at 1.89 Å (4 O), In at 2.12 Å (6 O), In at 2.29 Å (7 O)", "Bader_charge_e": -1.01}, {"atom": "O", "its_metals_(and_how_many_O_each_has)": "Ga at 1.81 Å (4 O), Zn at 2.00 Å (4 O), In at 2.37 Å (6 O)", "Bader_charge_e": -1.08}, {"atom": "O", "its_metals_(and_how_many_O_each_has)": "In at 2.15 Å (6 O), In at 2.18 Å (7 O)", "Bader_charge_e": -0.65}], "moving_O's_metals": "In at 2.15 Å (6 O), In at 2.18 Å (7 O)", "atoms_within_3.5_Å_of_the_moving_O_xyz": "O 0.00 0.00 0.00; O 0.05 1.79 -0.17; O -0.07 -1.97 0.15; In 1.30 -0.89 -1.45; In 0.19 0.94 1.95; Ga -1.81 2.15 -0.13; O -1.93 1.52 1.58; Ga 1.39 -2.35 1.14; O 1.39 -1.03 2.44; O 2.76 -1.44 0.16; O -0.25 -1.71 -2.64; O 1.86 0.92 -2.39; Zn -1.93 -2.58 -0.25; O 2.42 1.25 1.86; In 1.49 2.71 -1.41; O -2.78 -1.34 -1.43", "imaginary_wavenumber_cm⁻¹": 280}, "end": {"it_is": "a peroxide ion", "bonds": ["O–O at 1.502 Å"], "its_anions": [{"atom": "O", "its_metals_(and_how_many_O_each_has)": "Ga at 1.90 Å (4 O), In at 2.46 Å (6 O), In at 2.53 Å (7 O)", "Bader_charge_e": -0.71}, {"atom": "O", "its_metals_(and_how_many_O_each_has)": "In at 2.15 Å (6 O), In at 2.26 Å (6 O), In at 2.35 Å (7 O)", "Bader_charge_e": -0.73}]}, "end_over_the_start_eV": {"r²SCAN": 0.12, "HSE06": 0.19, "DD-PBE0": 0.2, "HISS": 0.22, "HSE06, relaxed": 0.19}, "barrier_eV": {"r²SCAN": 0.73, "HSE06": 1.07, "DD-PBE0": 1.15, "HISS": 1.32, "HSE06, relaxed": 1.08}, "barrier's_range_across_methods": {"eV": 0.59, "percent_of_their_mean": 55}, "zero-point_change_eV": -0.03, "rates": {"100 °C": {"prefactor_THz": 7.3, "log10_of_the_rate_per_second": {"r²SCAN": 3.0, "HSE06": -1.6, "DD-PBE0": -2.7, "HISS": -5.0, "HSE06, relaxed": -1.8}, "range_in_decades": 8.0}, "250 °C": {"prefactor_THz": 6.5, "log10_of_the_rate_per_second": {"r²SCAN": 5.8, "HSE06": 2.5, "DD-PBE0": 1.7, "HISS": 0.1, "HSE06, relaxed": 2.4}, "range_in_decades": 5.7}, "400 °C": {"prefactor_THz": 6.2, "log10_of_the_rate_per_second": {"r²SCAN": 7.3, "HSE06": 4.8, "DD-PBE0": 4.2, "HISS": 2.9, "HSE06, relaxed": 4.7}, "range_in_decades": 4.4}}}], "barriers_of_the_other_hops_that_were_found,_in_r²SCAN_at_the_lower_cutoff_eV": [1.14, 1.15, 1.86, 2.11], "notes": ["r²SCAN's search also met a minimum 0.31 eV under the start, with the defect 3.7 Å away and 4 of the atoms moved by over 0.5 Å.", "In r²SCAN, HSE06, DD-PBE0, HISS and relaxed HSE06, another charge's lowest form lies under the top of every hop that was found, so it may sooner change its charge in a film that has free electrons. Doing so in place may take more."]}], "note_on_the_runs": "A run of rough relaxations has up to four, with the time of all and the steps of the longest.", "run_times": ["rough r²SCAN relaxations of a search, in our DFT code, 15 runs (169 atoms): 369 to 2,009 s each on 4 vCPUs (AMD EPYC, Intel Xeon).", "rough r²SCAN bands, with their saddles and descents, in our DFT code, 32 runs (169 atoms): 214 to 4,646 s each on 4 vCPUs (AMD EPYC, Intel Xeon).", "r²SCAN saddle search and single point, in our DFT code, 3 runs (169 atoms): 426 to 801 s each on 8 vCPUs (Intel Xeon).", "single points in HSE06, DD-PBE0, HISS, with the search for lower states, in our DFT code, 4 runs (169 atoms): 42 to 77 s each on one H100.", "HSE06 saddle search and single point, in our DFT code, 3 runs (169 atoms): 31 to 32 s each on one H100.", "r²SCAN relaxation and single point, in our DFT code, 3 runs (169 atoms): 155 to 574 s each on 8 vCPUs (AMD EPYC, Intel Xeon).", "single points in HSE06, DD-PBE0, HISS, with the search for lower states, in our DFT code, 2 runs (169 atoms): 603 to 609 s each on 16 vCPUs (AMD EPYC).", "HSE06 relaxation and single point, in our DFT code, 2 runs (169 atoms): 24 to 37 s each on one H100.", "the whole cell's rough r²SCAN force constants, by finite differences, in our DFT code, 5 runs (169 atoms): 10,546 to 21,048 s each on 4 vCPUs (AMD EPYC, Intel Xeon).", "HSE06 relaxation and single point, in our DFT code (169 atoms): 392 s on 16 vCPUs (AMD EPYC).", "the whole cell's rough r²SCAN force constants, by finite differences, in our DFT code (169 atoms): 244 s on one H100.", "single points in r²SCAN, HSE06, DD-PBE0, HISS, with the search for lower states, in our DFT code, 2 runs (169 atoms): 48 to 83 s each on one H100."]}